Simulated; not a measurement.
{"material": "P6/mmm NbAu₂(11-20) on Cmc2₁ Ca₃Ti₂O₇(100)", "family": "metals on semiconductors and insulators", "design": {"substrate": "Ca3Ti2O7", "film": "NbAu2", "fit": 1}, "method": "One abrupt interface between two stoichiometric slabs in vacuum, at 0 K, with the film strained to the substrate. Indices are on the axes of each space group's standard setting. Each crystal was relaxed beforehand in r²SCAN+rVV10 in VASP. The learned potential PET-MAD ranked its faces and endings, and with D3 chose the arrangement, and but for magnetic metals and some other magnets set the film's thinning and inner displacements and each slab's far face, which DFT holds as they are. r²SCAN+rVV10 in our DFT code (PAW, 480 eV, dipole correction) relaxed up to 6 Å on each side of the interface, and the same atoms of each slab alone, for up to three pairs of endings. The values are those of the pair with the highest work of separation less the cost of its two cuts, which is the potential's less what the bare slabs gain in DFT. Band edges are those of the unstrained bulk crystals in HSE06, plus any spin–orbit shift from r²SCAN in VASP, lined up by the atoms' potentials in each slab's middle, and followed to the interface along any field there.", "check_against_measurements": {"summary": "The barriers were compared with published measurements on 249 pairs, whatever face was measured and with a pair's two barriers related by its measured gap, and were 0.45 eV off for electrons and 0.53 for holes (root mean square), with the largest misses on wide gaps. Their differences between two substrates under one metal beat predicting none, though for electrons only narrowly without the gaps of over 5 eV, but those between two metals on one substrate didn't: they were 0.44 eV off against 0.38, though 70% of those measured at 0.2 eV or more had the right sign. The works were compared with those of 62 pairs, mostly from liquid drops on ceramics or glass and then raised by 28% (the median by which the solid metals' calculated surface energies exceed their liquids' measured surface tensions), and were 0.76 J/m² too high on average, most of all on nitrides, SiC and diamond, and their differences were worse than predicting none (1.04 against 0.54 J/m²). The dipole is unchecked. Where two metals' barriers were calculated to differ by 0.65 eV or more, the measured difference was typically a third of that, so a ranking of metals is the calculation's, and may not hold in real contacts. The 25 electron barriers that were calculated at 0.6 eV or less, with 1.5 eV or more for holes, were 0.5 eV too low on average. About a fifth of the library was added after this comparison: most of its magnets, ordered alloys and semimetals, every crystal of over 24 atoms, and those with Pr, Nd or a noble gas. Eleven electron barriers with those metals, seven of them Cr's, were then 0.77 eV off, or 0.43 without Cr on BN, which was 2.2 eV too low. Three more were stopped unfinished.", "properties": {"electron barrier": {"bar": "missed, with an error in a change of substrate of 0.63 eV, against a bar of 0.40 and 1.31 for predicting no change", "least_change_taken_as_resolved": "0.65 eV"}, "hole barrier": {"bar": "missed, with an error in a change of substrate of 0.80 eV, against a bar of 0.40 and 1.71 for predicting no change", "least_change_taken_as_resolved": "0.8 eV"}}, "failed": {"a barrier's change between two metals on one substrate": "an error of 0.44 eV, against a bar of 0.40 and 0.38 for predicting no change", "work of separation": "an error in a change of 1.04 J/m², against a bar of 0.45 and 0.54 for predicting no change"}}, "known_limit": "Against measurements of liquid metals on crystals with a gap, this method's works of separation did worse than predicting no change. They are those of ideal, clean faces, and can be many times the measured ones, above all on diamond, SiC and nitrides. Our DFT code often warns that a k-mesh, which is shifted off Γ, lacks the crystal's symmetry. For 107 bulk crystals with that warning, the HSE06 gaps were within 0.1 eV of VASP's. Its effect on the slabs is untested.", "warnings": ["Nothing tests how far the two crystals would react in time, or whether this interface could be grown. Other faces, endings or oxygen contents can give very different values."], "substrate": {"formula": "Ca3Ti2O7", "space_group": "Cmc2_1", "lattice_lengths_A": [19.41, 5.4, 5.436], "face": "(100)", "cells_in_the_ending": 1, "outer_planes_before_relaxing": "Ca₂O₂, Ti₂O₂ at 1.8 Å, O₂ at 2.2 Å", "on_the_relaxed_bare_face": "each element's outermost atom lies at a depth of 0.0 Å for O, 0.2 Å for Ca and 1.9 Å for Ti", "hse06_gap_eV": 4.03, "r2scan_rvv10_gap_without_spin_orbit_coupling_eV": 2.87, "spin_orbit_coupling_included": false, "bare_ionisation_energy_eV": 5.39, "bare_electron_affinity_eV": 1.36}, "film": {"formula": "NbAu2", "space_group": "P6/mmm", "lattice_lengths_A": [4.65, 4.65, 2.733], "face": "(11-20)", "cells_in_the_ending": 1, "outer_planes_before_relaxing": "NbAu₂, NbAu₂ at 2.3 Å", "on_the_relaxed_bare_face": "each element's outermost atom lies at a depth of 0.0 Å for Au and 0.3 Å for Nb", "note": "The lattice lengths are the unstrained crystal's, and the bare levels the strained film's.", "bare_work_function_eV": 5.13}, "fit": "4 cells of NbAu₂(11-20) on 3 of Ca₃Ti₂O₇(100), with [0001] along [001], in 88.1 Å² and 204 atoms; the film is strained by +0.5% and −0.6% in the plane and +0.1% along its normal", "values": {"electron_barrier_eV": 0.78, "hole_barrier_eV": 3.26, "work_of_separation_J_per_m2": 1.49, "shortest_distance_across_A": 1.91, "interface_dipole_eV": 2.99}, "standard_errors": {}, "definitions": {"electron_barrier_eV": "The substrate's conduction edge less the Fermi level.", "hole_barrier_eV": "The Fermi level less the substrate's valence edge.", "work_of_separation_J_per_m2": "The energy to part the interface into two relaxed slabs, with the film still strained.", "shortest_distance_across_A": "The shortest distance between an atom of the substrate and one of the film.", "interface_dipole_eV": "How far joining raises the film's levels against the substrate's, from where a common vacuum level puts them."}, "search": ["the learned potential PET-MAD, with D3's dispersion, relaxed 32 placings, and has a work of separation of 1.58 J/m² for this one", "Ca₃Ti₂O₇ ends, before relaxing and in one cell of its face, in Ca₂O₂, Ti₂O₂ at 1.8 Å, O₂ at 2.2 Å", "NbAu₂ ends, before relaxing and in one cell of its face, in NbAu₂, NbAu₂ at 2.3 Å"], "other_endings": [], "bonding": "shortest distance across 1.91 Å (Nb–O, the film's atom first); contacts within 1.17 times their covalent radii and 0.7 Å of both atoms' shortest: Nb–O 2.3 per nm² at 1.91 Å, Au–Ca 9.1 per nm² at 3.07–3.24 Å, Nb–Ca 2.3 per nm² at 3.27 Å", "structure": {"cell_A": [[0.0, 5.436, 0.0], [-16.199, 0.0, 0.0], [0.0, 0.0, 43.2]], "symbols": "O O Ca Ca O O Ti Ti O O Ca Ca O O O O Ti Ti O O Ca Ca O O O O Ca Ca O O Ti Ti O O Ca Ca O O O O Ti Ti O O Ca Ca O O O O Ca Ca O O Ti Ti O O Ca Ca O O O O Ti Ti O O Ca Ca O O O O Ca Ca O O Ti Ti O O Ca Ca O O O O Ti Ti O O Ca Ca O O O O Ca Ca O O Ti Ti O O Ca Ca O O O O Ti Ti O O Ca Ca O O O O Ca Ca O O Ti Ti O O Ca Ca O O O O Ti Ti O O Ca Ca O O Nb Au Au Nb Au Au Nb Au Au Nb Au Au Nb Au Au Nb Au Au Nb Au Au Nb Au Au Nb Au Au Nb Au Au Nb Au Au Nb Au Au Nb Au Au Nb Au Au Nb Au Au Nb Au Au Nb Au Au Nb Au Au Nb Au Au Nb Au Au", "substrate_atoms": 144, "positions_from_the_learned_potential_A": [[-9.1, 2.78, 6.83], [-7.09, 0.07, 6.83], [-9.34, 0.46, 7.04], [-6.85, 3.18, 7.04], [-10.55, 4.52, 8.45], [-5.65, 1.8, 8.45], [-9.45, 2.98, 8.68], [-6.75, 0.26, 8.69], [-8.34, 1.29, 8.99], [-7.85, 4.01, 8.99], [-6.76, 2.73, 10.65], [-9.44, 0.01, 10.65], [-6.37, 0.29, 10.63], [-9.83, 3.01, 10.63], [-7.89, 4.06, 12.26], [-8.31, 1.34, 12.26], [-6.75, 0.23, 12.55], [-9.45, 2.95, 12.55], [-5.61, 1.77, 12.79], [-10.59, 4.49, 12.79], [-6.79, 3.12, 14.26], [-9.41, 0.41, 14.26], [-7.09, 0.1, 14.46], [-9.11, 2.82, 14.46], [-6.41, 2.82, 16.49], [-9.79, 0.1, 16.49], [-6.71, 0.41, 16.69], [-9.49, 3.12, 16.69], [-7.89, 4.49, 18.16], [-8.31, 1.77, 18.16], [-6.75, 2.95, 18.4], [-9.45, 0.23, 18.4], [-5.61, 1.34, 18.69], [-10.59, 4.06, 18.69], [-9.48, 2.75, 20.31], [-6.66, 5.4, 20.3], [-9.03, 0.28, 20.36], [-7.18, 3.03, 20.31], [-10.52, 4.04, 22.07], [-5.61, 1.33, 21.89], [-9.38, 0.23, 22.14], [-6.72, 2.94, 22.29], [-8.35, 1.75, 22.57], [-7.92, 4.49, 22.61], [-9.48, 3.12, 24.03], [-6.68, 0.43, 24.05], [-9.73, 0.15, 24.54], [-6.34, 2.77, 24.04], [-3.7, 2.78, 6.83], [-1.69, 0.07, 6.83], [-3.94, 0.46, 7.04], [-1.45, 3.18, 7.04], [-5.15, 4.52, 8.45], [-0.25, 1.8, 8.45], [-4.05, 2.98, 8.68], [-1.35, 0.26, 8.69], [-2.94, 1.29, 8.99], [-2.45, 4.01, 8.99], [-1.36, 2.73, 10.65], [-4.04, 0.01, 10.65], [-0.97, 0.29, 10.63], [-4.43, 3.01, 10.63], [-2.49, 4.06, 12.26], [-2.91, 1.34, 12.26], [-1.35, 0.23, 12.55], [-4.05, 2.95, 12.55], [-0.21, 1.77, 12.79], [-5.19, 4.49, 12.79], [-1.39, 3.12, 14.26], [-4.01, 0.41, 14.26], [-1.69, 0.1, 14.46], [-3.71, 2.82, 14.46], [-1.01, 2.82, 16.49], [-4.39, 0.1, 16.49], [-1.31, 0.41, 16.69], [-4.09, 3.12, 16.69], [-2.49, 4.49, 18.16], [-2.91, 1.77, 18.16], [-1.35, 2.95, 18.4], [-4.05, 0.23, 18.4], [-0.21, 1.34, 18.69], [-5.19, 4.06, 18.69], [-4.14, 2.69, 20.3], [-1.31, 0.03, 20.32], [-3.62, 0.31, 20.31], [-1.77, 3.0, 20.36], [-5.19, 4.05, 21.89], [-0.28, 1.32, 22.07], [-4.08, 0.23, 22.29], [-1.42, 2.95, 22.15], [-2.89, 1.78, 22.61], [-2.45, 4.46, 22.57], [-4.13, 3.15, 24.05], [-1.31, 0.4, 24.03], [-4.47, 0.05, 24.04], [-1.07, 2.87, 24.54], [-14.5, 2.78, 6.83], [-12.49, 0.07, 6.83], [-14.74, 0.46, 7.04], [-12.25, 3.18, 7.04], [-15.95, 4.52, 8.45], [-11.05, 1.8, 8.45], [-14.85, 2.98, 8.68], [-12.14, 0.26, 8.69], [-13.74, 1.29, 8.99], [-13.25, 4.01, 8.99], [-12.16, 2.73, 10.65], [-14.84, 0.01, 10.65], [-11.77, 0.29, 10.63], [-15.23, 3.01, 10.63], [-13.29, 4.06, 12.26], [-13.71, 1.34, 12.26], [-12.15, 0.23, 12.55], [-14.85, 2.95, 12.55], [-11.01, 1.77, 12.79], [-15.99, 4.49, 12.79], [-12.19, 3.12, 14.26], [-14.81, 0.41, 14.26], [-12.49, 0.1, 14.46], [-14.51, 2.82, 14.46], [-11.81, 2.82, 16.49], [-15.19, 0.1, 16.49], [-12.11, 0.41, 16.69], [-14.89, 3.12, 16.69], [-13.29, 4.49, 18.16], [-13.71, 1.77, 18.16], [-12.15, 2.95, 18.4], [-14.85, 0.23, 18.4], [-11.01, 1.34, 18.69], [-15.99, 4.06, 18.69], [-14.8, 2.75, 20.34], [-12.19, 0.03, 20.34], [-14.52, 0.28, 20.33], [-12.48, 3.0, 20.33], [-16.0, 3.98, 22.03], [-11.01, 1.26, 22.03], [-14.87, 0.24, 22.32], [-12.13, 2.96, 22.32], [-13.74, 1.79, 22.49], [-13.26, 4.5, 22.49], [-14.84, 3.15, 24.03], [-12.15, 0.43, 24.03], [-15.18, 0.05, 24.1], [-11.81, 2.77, 24.09], [-9.46, 0.23, 36.05], [-12.06, 1.59, 36.37], [-14.95, 1.59, 36.36], [-13.51, 0.23, 34.01], [-16.2, 1.59, 33.9], [-10.82, 1.59, 33.9], [-9.46, 0.23, 31.61], [-12.16, 1.59, 31.61], [-14.86, 1.59, 31.61], [-13.48, 0.23, 29.17], [-0.01, 1.6, 29.32], [-10.81, 1.58, 29.33], [-1.36, 0.22, 27.28], [-12.09, 1.58, 26.91], [-14.94, 1.58, 26.88], [-1.36, 0.23, 36.05], [-3.96, 1.59, 36.37], [-6.85, 1.59, 36.36], [-5.41, 0.23, 34.01], [-8.1, 1.59, 33.9], [-2.72, 1.59, 33.9], [-1.36, 0.23, 31.61], [-4.06, 1.59, 31.61], [-6.76, 1.59, 31.61], [-5.43, 0.23, 29.12], [-8.1, 1.59, 29.33], [-2.73, 1.59, 29.31], [-9.51, 0.2, 26.41], [-3.9, 1.58, 26.83], [-6.89, 1.58, 26.88], [-9.46, 2.95, 36.05], [-12.06, 4.31, 36.37], [-14.95, 4.31, 36.36], [-13.51, 2.95, 34.01], [-16.2, 4.31, 33.9], [-10.82, 4.3, 33.9], [-9.46, 2.95, 31.61], [-12.16, 4.31, 31.61], [-14.86, 4.31, 31.61], [-13.54, 2.95, 29.17], [-0.01, 4.3, 29.33], [-10.81, 4.31, 29.32], [-1.3, 2.92, 26.4], [-12.07, 4.3, 26.87], [-14.92, 4.3, 26.92], [-1.36, 2.95, 36.05], [-3.96, 4.31, 36.37], [-6.85, 4.31, 36.36], [-5.41, 2.95, 34.01], [-8.1, 4.31, 33.9], [-2.72, 4.3, 33.9], [-1.36, 2.95, 31.61], [-4.06, 4.31, 31.61], [-6.76, 4.31, 31.61], [-5.38, 2.95, 29.12], [-8.09, 4.31, 29.31], [-2.72, 4.3, 29.33], [-9.46, 2.94, 27.28], [-3.92, 4.3, 26.88], [-6.9, 4.31, 26.83]], "relaxed_positions_A": [[-9.1, 2.78, 6.83], [-7.09, 0.07, 6.83], [-9.34, 0.46, 7.04], [-6.85, 3.18, 7.04], [-10.55, 4.52, 8.45], [-5.65, 1.8, 8.45], [-9.45, 2.98, 8.68], [-6.75, 0.26, 8.69], [-8.34, 1.29, 8.99], [-7.85, 4.01, 8.99], [-6.76, 2.73, 10.65], [-9.44, 0.01, 10.65], [-6.37, 0.29, 10.63], [-9.83, 3.01, 10.63], [-7.89, 4.06, 12.26], [-8.31, 1.34, 12.26], [-6.75, 0.23, 12.55], [-9.45, 2.95, 12.55], [-5.61, 1.77, 12.79], [-10.59, 4.49, 12.79], [-6.79, 3.12, 14.26], [-9.41, 0.41, 14.26], [-7.09, 0.1, 14.46], [-9.11, 2.82, 14.46], [-6.41, 2.82, 16.49], [-9.79, 0.1, 16.49], [-6.71, 0.41, 16.69], [-9.49, 3.12, 16.69], [-7.89, 4.49, 18.16], [-8.31, 1.77, 18.16], [-6.75, 2.95, 18.4], [-9.45, 0.23, 18.4], [-5.61, 1.34, 18.69], [-10.59, 4.06, 18.69], [-9.48, 2.75, 20.34], [-6.65, 5.39, 20.31], [-9.02, 0.28, 20.35], [-7.18, 3.02, 20.3], [-10.52, 4.06, 22.06], [-5.61, 1.33, 21.87], [-9.38, 0.22, 22.14], [-6.71, 2.94, 22.29], [-8.35, 1.76, 22.56], [-7.91, 4.51, 22.61], [-9.51, 3.12, 24.03], [-6.7, 0.44, 24.08], [-9.72, 0.15, 24.62], [-6.32, 2.76, 24.03], [-3.7, 2.78, 6.83], [-1.69, 0.07, 6.83], [-3.94, 0.46, 7.04], [-1.45, 3.18, 7.04], [-5.15, 4.52, 8.45], [-0.25, 1.8, 8.45], [-4.05, 2.98, 8.68], [-1.35, 0.26, 8.69], [-2.94, 1.29, 8.99], [-2.45, 4.01, 8.99], [-1.36, 2.73, 10.65], [-4.04, 0.01, 10.65], [-0.97, 0.29, 10.63], [-4.43, 3.01, 10.63], [-2.49, 4.06, 12.26], [-2.91, 1.34, 12.26], [-1.35, 0.23, 12.55], [-4.05, 2.95, 12.55], [-0.21, 1.77, 12.79], [-5.19, 4.49, 12.79], [-1.39, 3.12, 14.26], [-4.01, 0.41, 14.26], [-1.69, 0.1, 14.46], [-3.71, 2.82, 14.46], [-1.01, 2.82, 16.49], [-4.39, 0.1, 16.49], [-1.31, 0.41, 16.69], [-4.09, 3.12, 16.69], [-2.49, 4.49, 18.16], [-2.91, 1.77, 18.16], [-1.35, 2.95, 18.4], [-4.05, 0.23, 18.4], [-0.21, 1.34, 18.69], [-5.19, 4.06, 18.69], [-4.15, 2.67, 20.31], [-1.32, 0.03, 20.34], [-3.62, 0.3, 20.3], [-1.78, 3.0, 20.35], [-5.19, 4.05, 21.87], [-0.28, 1.34, 22.06], [-4.08, 0.22, 22.29], [-1.42, 2.94, 22.14], [-2.9, 1.79, 22.61], [-2.45, 4.48, 22.56], [-4.1, 3.16, 24.08], [-1.29, 0.4, 24.03], [-4.48, 0.04, 24.03], [-1.09, 2.87, 24.61], [-14.5, 2.78, 6.83], [-12.49, 0.07, 6.83], [-14.74, 0.46, 7.04], [-12.25, 3.18, 7.04], [-15.95, 4.52, 8.45], [-11.05, 1.8, 8.45], [-14.85, 2.98, 8.68], [-12.14, 0.26, 8.69], [-13.74, 1.29, 8.99], [-13.25, 4.01, 8.99], [-12.16, 2.73, 10.65], [-14.84, 0.01, 10.65], [-11.77, 0.29, 10.63], [-15.23, 3.01, 10.63], [-13.29, 4.06, 12.26], [-13.71, 1.34, 12.26], [-12.15, 0.23, 12.55], [-14.85, 2.95, 12.55], [-11.01, 1.77, 12.79], [-15.99, 4.49, 12.79], [-12.19, 3.12, 14.26], [-14.81, 0.41, 14.26], [-12.49, 0.1, 14.46], [-14.51, 2.82, 14.46], [-11.81, 2.82, 16.49], [-15.19, 0.1, 16.49], [-12.11, 0.41, 16.69], [-14.89, 3.12, 16.69], [-13.29, 4.49, 18.16], [-13.71, 1.77, 18.16], [-12.15, 2.95, 18.4], [-14.85, 0.23, 18.4], [-11.01, 1.34, 18.69], [-15.99, 4.06, 18.69], [-14.81, 2.74, 20.36], [-12.19, 0.02, 20.36], [-14.52, 0.27, 20.31], [-12.48, 2.99, 20.31], [-16.0, 3.99, 22.03], [-11.0, 1.27, 22.02], [-14.86, 0.24, 22.32], [-12.14, 2.96, 22.32], [-13.76, 1.81, 22.48], [-13.24, 4.53, 22.48], [-14.86, 3.15, 24.06], [-12.14, 0.43, 24.06], [-15.18, 0.05, 24.08], [-11.82, 2.77, 24.08], [-9.45, 0.23, 36.06], [-12.06, 1.6, 36.39], [-14.94, 1.6, 36.38], [-13.51, 0.23, 34.03], [-16.19, 1.6, 33.92], [-10.82, 1.59, 33.92], [-9.46, 0.24, 31.62], [-12.16, 1.6, 31.62], [-14.85, 1.6, 31.62], [-13.49, 0.24, 29.24], [0.0, 1.61, 29.31], [-10.81, 1.59, 29.33], [-1.37, 0.23, 27.3], [-12.11, 1.6, 26.93], [-14.91, 1.59, 26.9], [-1.35, 0.23, 36.06], [-3.96, 1.6, 36.39], [-6.84, 1.6, 36.38], [-5.41, 0.23, 34.03], [-8.09, 1.6, 33.92], [-2.72, 1.59, 33.92], [-1.36, 0.24, 31.62], [-4.06, 1.6, 31.62], [-6.75, 1.6, 31.62], [-5.43, 0.24, 29.2], [-8.1, 1.59, 29.33], [-2.72, 1.6, 29.32], [-9.51, 0.2, 26.51], [-3.95, 1.6, 26.87], [-6.84, 1.6, 26.92], [-9.45, 2.95, 36.06], [-12.06, 4.31, 36.39], [-14.94, 4.32, 36.38], [-13.51, 2.95, 34.03], [-16.19, 4.31, 33.92], [-10.82, 4.31, 33.92], [-9.46, 2.95, 31.62], [-12.16, 4.32, 31.62], [-14.85, 4.32, 31.62], [-13.52, 2.96, 29.24], [-0.0, 4.3, 29.32], [-10.81, 4.32, 29.32], [-1.29, 2.92, 26.51], [-12.1, 4.31, 26.89], [-14.9, 4.32, 26.93], [-1.35, 2.95, 36.06], [-3.96, 4.31, 36.39], [-6.84, 4.32, 36.38], [-5.41, 2.95, 34.03], [-8.09, 4.31, 33.92], [-2.72, 4.31, 33.92], [-1.36, 2.95, 31.62], [-4.06, 4.32, 31.62], [-6.75, 4.32, 31.62], [-5.39, 2.96, 29.2], [-8.1, 4.32, 29.32], [-2.71, 4.31, 29.33], [-9.44, 2.95, 27.3], [-3.97, 4.32, 26.92], [-6.86, 4.32, 26.88]], "largest_force_eV_per_A": 0.074}, "run_times": ["structure search with the learned potential PET-MAD and D3 (204 atoms): 259 s on 16 vCPUs (Intel Xeon).", "r²SCAN+rVV10 potentials and edges of a bulk crystal in our DFT code (24 atoms): 9 s on 16 vCPUs (AMD EPYC).", "HSE06 band edges of a bulk crystal in our DFT code (24 atoms): 19 s on 60 vCPUs (AMD EPYC).", "r²SCAN+rVV10 relaxation of a slab in our DFT code, 3 runs (60 to 204 atoms): 99 to 1,421 s each on 16 vCPUs (AMD EPYC, Intel Xeon).", "r²SCAN+rVV10 single point of a slab in our DFT code, 3 runs (60 to 204 atoms): 89 to 561 s each on 16 vCPUs (AMD EPYC, Intel Xeon)."]}